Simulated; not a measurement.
{"formula": "BaAg4S3", "space_group": "Cmcm", "property": "Bader charges", "method": {"name": "r²SCAN, with Bader's analysis of the density", "program": "our DFT code", "known_error": "In our tests on over 100 crystals, our DFT code's and VASP's mean charges of an element differed by 0.01 e in the median, and by about 0.3 e at most, in perchlorates, where our DFT code's match a calculation with all the electrons."}, "notes": ["A Bader charge is not an oxidation state: in a salt it's usually smaller, and in an alloy it also counts how the atoms share the space.", "Our own script averages the atoms' charges, and gives any maximum of the density on a bond between two like atoms of a non-metal or metalloid to those atoms.", "The remaining notes are on the crystal's structure and ground state.", "r²SCAN puts Cu's and Ag's filled d levels too high, so such a compound's gap is typically 0.6 to 1.1 eV too narrow, and can close."], "values": {"mean_charges_e": {"Ag": 0.32, "Ba": 1.5, "S": -0.93}, "mean_basin_volumes_Å3": {"Ag": 18.9, "Ba": 26.9, "S": 24.9}}, "structure": {"cell": {"a": 4.302, "b": 14.518, "c": 11.358}, "sites": [["Ag", "8f", 0, 0.0036, 0.128], ["Ag", "8f", 0, 0.3897, 0.5222], ["Ba", "4c", 0, 0.2553, 0.25], ["S", "4c", 0, 0.5825, 0.25], ["S", "8f", 0, 0.1606, 0.5687]], "relaxed_in": "r²SCAN", "starting_structure": "a guess, made by putting other elements into another crystal's structure, and relaxing or resizing it with learned potentials"}, "ground_state": {"method": "r²SCAN", "program": "our DFT code", "energy_above_hull_meV_per_atom": 33, "magnetic_order": "none"}, "run_times": {"this_property": ["Our DFT code, r²SCAN single point with Bader charges (16 atoms, 120 k-points): 25 s on 4 vCPUs (AMD EPYC)."]}}